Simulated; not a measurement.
{"formula": "SrSc4", "space_group": "I4/mmm", "property": "altermagnetism and spin splitting", "method": {"name": "r²SCAN", "program": "dft", "known_error": "Its classing of a given order agreed with a second analysis for all 137 antiferromagnets in our tests, so it is as sure as the calculated order and structure."}, "notes": ["The remaining notes are on the crystal's structure and ground state.", "r²SCAN can give a metal moments that are too large, or that the real one lacks, and can choose the wrong order."], "caution": "The crystal's structure or ground state is in some doubt; see the notes after the results.", "values": {"is_altermagnet": false, "largest_spin_moment_within_a_sphere_μB": 0.63}, "structure": {"cell": {"a": 3.534, "c": 23.735}, "sites": [["Sc", "4e", 0, 0, 0.2081], ["Sc", "4e", 0, 0, 0.3747], ["Sr", "2a", 0, 0, 0]], "relaxed_in": "r²SCAN", "starting_structure": "a guess, made by putting other elements into a known structure and scaling its cell"}, "ground_state": {"method": "r²SCAN", "program": "dft", "energy_above_hull_meV_per_atom": 170, "magnetic_order": "antiferromagnetic"}, "notes_on_the_results": {"notes": ["In the calculated order, spins are parallel out to 5.00 Å, and opposed in all of the Sc2–Sc2 pairs at 5.95 Å and in none at 6.43 Å. An element's sites are numbered as they come in the structure. The real crystal's pattern can be another.", "It isn't an altermagnet, since a translation takes one spin's atoms to the other's, which makes the two spins' bands the same at every k-point. None of the orders that were searched is one.", "The remaining notes are on the crystal's structure and ground state.", "The crystal's relaxation moved far from the starting structure."]}}